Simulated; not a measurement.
{"formula": "Y2PtAg", "space_group": "P2_1/m", "property": "orbital make-up of the electronic states", "method": {"name": "r²SCAN, with Löwdin's projections of the states", "program": "our DFT code", "known_error": "In our tests on 61 crystals, our DFT code and VASP agreed within 0.05 eV on a centre and 1 point on a share nine times in ten, but another choice of orbitals often changes a share by 10 to 60% of itself, and typically moves a centre by 0.1 eV, or by 0.3 for an early metal's d and 0.7 for a metal's p."}, "notes": ["Our DFT code projects the states on free atoms' orbitals, made orthogonal by Löwdin's method, and our own script averages over energy, so counts and shares are approximate.", "A shell's centre is the mean energy of the middle 80% of its filled states, over all its element's atoms, and its marks are the means around their 10% and 90% points. Its count includes its share of the bonds, so a formally empty shell has one too.", "Energies are from the Fermi level, and states are counted down to −12 eV, or −17 for Y 4d. A shell may have gaps between its marks, so its centre is a mean and needn't be a level. Weight in a distant band can pull a mark far out, and the centre too.", "Densities of states are of both spins, and are converged to about 5%, except beside narrow peaks and in dips. Those at the Fermi level are averaged over about 0.1 eV, so beside a steep edge they take in its tail.", "The rest of the states lies in shells that aren't named, such as most elements' outer s, or in no orbital, as between the atoms. Most metals' empty p shells aren't projected on, so their neighbours' counts and shares take in part of that weight.", "The d shell of Y is wide enough to take in part of the neighbours' states, so its weight in the filled states and at the Fermi level can be too high.", "These states are calculated without spin–orbit coupling, which would split Pt 5d."], "caution": "The crystal's structure or ground state is in some doubt; see the notes after the results.", "structure": {"cell": {"a": 5.708, "b": 4.599, "c": 7.547, "beta": 110.23}, "sites": [["Y", "2e", 0.2137, 0.25, 0.4359], ["Y", "2e", 0.2367, 0.25, 0.9247], ["Pt", "2e", 0.6619, 0.25, 0.2917], ["Ag", "2e", 0.6777, 0.25, 0.7906]], "relaxed_in": "r²SCAN", "starting_structure": "a guess, made by putting other elements into another crystal's structure, and relaxing or resizing it with learned potentials"}, "values": {"filled_shells": {"Y 4d": {"electrons_per_atom": 2.0, "centre_eV": -2.27, "lower_mark_eV": -5.2, "upper_mark_eV": -0.3}, "Pt 5d": {"electrons_per_atom": 9.0, "centre_eV": -3.43, "lower_mark_eV": -4.5, "upper_mark_eV": -2.8}, "Ag 4d": {"electrons_per_atom": 9.7, "centre_eV": -5.61, "lower_mark_eV": -5.9, "upper_mark_eV": -4.6}}, "states_at_the_fermi_level_per_eV_per_atom": 0.59, "mean_states_per_eV_per_atom_in_ranges_from_the_fermi_level": {"−1.5 to 0 eV": 0.47, "−0.3 to 0 eV": 0.62, "0 to 0.3 eV": 0.73, "0 to 1.5 eV": 0.8}, "shares_at_the_fermi_level_percent": {"Y 4d": 68, "Pt 5d": 4, "Ag 4d": 1, "the rest": 26}, "states_at_the_fermi_level_per_eV_per_atom_of_its_element": {"Y 4d": 0.8, "Pt 5d": 0.1, "Ag 4d": 0.029}}, "ground_state": {"method": "r²SCAN", "program": "our DFT code", "energy_above_hull_meV_per_atom": 0, "magnetic_order": "none"}, "notes_on_the_results": {"notes": ["Within 1.5 eV of the Fermi level the density of states, per eV and atom and averaged over about 0.1 eV, is highest (1.06) at +1.30 eV. Within 1.5 eV of the Fermi level it is lowest (0.20) at the lower end of that range.", "The remaining notes are on the crystal's structure and ground state.", "Learned potentials relaxed some other structures of this formula and put them higher, and DFT didn't calculate them, so one may still be lower."]}, "run_times": {"this_property": ["Our DFT code, r²SCAN single point with density of states (8 atoms, 280 k-points, 1,680-point k-mesh for the density of states): 31 s on 16 vCPUs (AMD EPYC)."]}}